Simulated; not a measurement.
{"series": "Ordered monolayers: R–OH → RO* + H*; bare anatase TiO₂(101); 3.45 molecules per nm²", "what_changes": "the tail", "about": "These values are gathered from the members' own records, and the series may have further members that aren't given here. A pair of members is compared in the methods that have both. The methods disagree on it if two put it in opposite orders, each by more than any stated margin, and it's otherwise too close to tell if one is within that margin. Signs are counted likewise. A percentage is null where the mean size is within the margin. Agreement between methods doesn't show that they're right.", "quantities": [{"quantity": "the energy of the equation, per molecule, in eV", "methods_and_checks": ["Plane-wave PAW DFT in VASP 6.6.1, at 0 K with no vibrations. rev-vdW-DF2 relaxed the structures, and r²SCAN+rVV10, optB88-vdW and BEEF-vdW are single points on those. These calculations missed our marks against measured monolayers, as their changes of work function are off by 69 to 87%, mostly too negative, and their energies are unchecked. A second, harder search of 55 random layers found a packing over 0.1 eV lower for 3 of them, by up to 0.3 eV (16%). It moved their changes of work function, which depend strongly on the packing, by about 0.14 eV (12%) on average, and by up to 1.6 eV."], "members": [{"member": "R = butyl", "note": "Protons moved as it relaxed. In each cell the molecules have given none to the face, where by the equation they give 2. The values are of the relaxed structure.", "rev-vdW-DF2": -1.23, "r²SCAN+rVV10": -1.34, "optB88-vdW": -1.45, "BEEF-vdW": -0.96}, {"member": "R = phenyl", "rev-vdW-DF2": -1.27, "r²SCAN+rVV10": -1.43, "optB88-vdW": -1.48, "BEEF-vdW": -0.97}, {"member": "R = octyl", "note": "Protons moved as it relaxed. In each cell the molecules have given none to the face, where by the equation they give 2. The values are of the relaxed structure.", "rev-vdW-DF2": -1.51, "r²SCAN+rVV10": -1.62, "optB88-vdW": -1.86, "BEEF-vdW": -1.22}, {"member": "R = 1H,1H,2H,2H-perfluorodecyl", "note": "Protons moved as it relaxed. In each cell the molecules have given none to the face, where by the equation they give 2. The values are of the relaxed structure.", "rev-vdW-DF2": -1.61, "r²SCAN+rVV10": -1.87, "optB88-vdW": -2.17, "BEEF-vdW": -1.64}, {"member": "R = dodecyl", "note": "Protons moved as it relaxed. In each cell the molecules have given none to the face, where by the equation they give 2. The values are of the relaxed structure.", "rev-vdW-DF2": -1.87, "r²SCAN+rVV10": -1.98, "optB88-vdW": -2.35, "BEEF-vdW": -1.55}, {"member": "R = octadecyl", "note": "Protons moved as it relaxed. In each cell the molecules have given none to the face, where by the equation they give 2. The values are of the relaxed structure.", "rev-vdW-DF2": -2.41, "r²SCAN+rVV10": -2.51, "optB88-vdW": -3.1, "BEEF-vdW": -2.02}], "agreement": {"margin": 0.1, "all methods": {"on_each_member's_sign": {"agree": 6, "disagree": 0}, "on_each_pair's_order": {"agree": 12, "disagree": 0, "too_close_to_tell": 3}}, "r²SCAN+rVV10 against rev-vdW-DF2": {"on_each_member's_sign": {"agree": 6, "disagree": 0}, "on_each_pair's_order": {"agree": 13, "disagree": 0, "too_close_to_tell": 2}, "mean_difference": -0.142, "mean_absolute_difference_as_percent_of_the_mean_size": 8.6, "mean_absolute_difference_in_changes_between_members_as_percent_of_their_mean_size": 12.2}, "optB88-vdW against rev-vdW-DF2": {"on_each_member's_sign": {"agree": 6, "disagree": 0}, "on_each_pair's_order": {"agree": 13, "disagree": 0, "too_close_to_tell": 2}, "mean_difference": -0.418, "mean_absolute_difference_as_percent_of_the_mean_size": 25.4, "mean_absolute_difference_in_changes_between_members_as_percent_of_their_mean_size": 45.5}, "BEEF-vdW against rev-vdW-DF2": {"on_each_member's_sign": {"agree": 6, "disagree": 0}, "on_each_pair's_order": {"agree": 12, "disagree": 0, "too_close_to_tell": 3}, "mean_difference": 0.257, "mean_absolute_difference_as_percent_of_the_mean_size": 16.2, "mean_absolute_difference_in_changes_between_members_as_percent_of_their_mean_size": 29.0}}}, {"quantity": "the change of work function, in eV", "methods_and_checks": ["Plane-wave PAW DFT in VASP 6.6.1, at 0 K with no vibrations. rev-vdW-DF2 relaxed the structures, and r²SCAN+rVV10, optB88-vdW and BEEF-vdW are single points on those. These calculations missed our marks against measured monolayers, as their changes of work function are off by 69 to 87%, mostly too negative, and their energies are unchecked. A second, harder search of 55 random layers found a packing over 0.1 eV lower for 3 of them, by up to 0.3 eV (16%). It moved their changes of work function, which depend strongly on the packing, by about 0.14 eV (12%) on average, and by up to 1.6 eV."], "members": [{"member": "R = butyl", "note": "Protons moved as it relaxed. In each cell the molecules have given none to the face, where by the equation they give 2. The values are of the relaxed structure.", "rev-vdW-DF2": -1.72, "r²SCAN+rVV10": -1.75, "optB88-vdW": -1.73, "BEEF-vdW": -1.72}, {"member": "R = phenyl", "rev-vdW-DF2": -1.16, "r²SCAN+rVV10": -1.08, "optB88-vdW": -1.17, "BEEF-vdW": -1.08}, {"member": "R = octyl", "note": "Protons moved as it relaxed. In each cell the molecules have given none to the face, where by the equation they give 2. The values are of the relaxed structure.", "rev-vdW-DF2": -1.82, "r²SCAN+rVV10": -1.84, "optB88-vdW": -1.83, "BEEF-vdW": -1.81}, {"member": "R = 1H,1H,2H,2H-perfluorodecyl", "note": "Protons moved as it relaxed. In each cell the molecules have given none to the face, where by the equation they give 2. The values are of the relaxed structure.", "rev-vdW-DF2": -0.83, "r²SCAN+rVV10": -0.84, "optB88-vdW": -0.84, "BEEF-vdW": -0.8}, {"member": "R = dodecyl", "note": "Protons moved as it relaxed. In each cell the molecules have given none to the face, where by the equation they give 2. The values are of the relaxed structure.", "rev-vdW-DF2": -1.78, "r²SCAN+rVV10": -1.81, "optB88-vdW": -1.79, "BEEF-vdW": -1.77}, {"member": "R = octadecyl", "note": "Protons moved as it relaxed. In each cell the molecules have given none to the face, where by the equation they give 2. The values are of the relaxed structure.", "rev-vdW-DF2": -1.72, "r²SCAN+rVV10": -1.74, "optB88-vdW": -1.72, "BEEF-vdW": -1.71}], "agreement": {"margin": 0.3, "all methods": {"on_each_member's_sign": {"agree": 6, "disagree": 0}, "on_each_pair's_order": {"agree": 8, "disagree": 0, "too_close_to_tell": 7}}, "r²SCAN+rVV10 against rev-vdW-DF2": {"on_each_member's_sign": {"agree": 6, "disagree": 0}, "on_each_pair's_order": {"agree": 8, "disagree": 0, "too_close_to_tell": 7}, "mean_difference": -0.005, "mean_absolute_difference_as_percent_of_the_mean_size": 2.1, "mean_absolute_difference_in_changes_between_members_as_percent_of_their_mean_size": 9.0}, "optB88-vdW against rev-vdW-DF2": {"on_each_member's_sign": {"agree": 6, "disagree": 0}, "on_each_pair's_order": {"agree": 9, "disagree": 0, "too_close_to_tell": 6}, "mean_difference": -0.00833, "mean_absolute_difference_as_percent_of_the_mean_size": 0.6, "mean_absolute_difference_in_changes_between_members_as_percent_of_their_mean_size": 0.7}, "BEEF-vdW against rev-vdW-DF2": {"on_each_member's_sign": {"agree": 6, "disagree": 0}, "on_each_pair's_order": {"agree": 8, "disagree": 0, "too_close_to_tell": 7}, "mean_difference": 0.0233, "mean_absolute_difference_as_percent_of_the_mean_size": 1.6, "mean_absolute_difference_in_changes_between_members_as_percent_of_their_mean_size": 6.8}}}]}